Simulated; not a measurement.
{"series": "N replaced by 3 Br, on bare GaN(10-10)", "what_changes": "the coverage", "about": "These values are gathered from the members' own records, and the series may have further members that aren't given here. A pair of members is compared in the methods that have both. The methods disagree on it if two put it in opposite orders, each by more than any stated margin, and it's otherwise too close to tell if one is within that margin. Signs are counted likewise. A percentage is null where the mean size is within the margin. Agreement between methods doesn't show that they're right.", "quantities": [{"quantity": "the mean energy of N(surface) + 3 HBr(g) → 3 Br(surface) + NH₃(g), in eV", "methods_and_checks": ["r²SCAN+rVV10, on the lowest structures that a search on learned potentials and DFT's relaxations found. A mean or a change counts from the starting surface. RPBE, rev-vdW-DF2 and HSE06 are single points on the r²SCAN+rVV10 structures and lattice, and of those only rev-vdW-DF2 has dispersion. The cell keeps the untreated lattice, so a modified layer can be strained. Energies have no zero-point, thermal or spin–orbit terms, and none is a barrier. These values haven't been checked against measurements."], "members": [{"member": "1.0 per nm², or 1/6 for each (1×1) cell of the unreconstructed face", "note": "Back bonds broken in the cell, besides those of the atoms that were exchanged: 0. Added atoms that lie beneath a neighbour: 0. Atoms other than H, N, O, S and halogens that lie over 1.2 Å from the starting places that they best match: 1 Ga (up to 1.3 Å). New bonds among the surface's own atoms: 1 Ga–N.", "r²SCAN+rVV10": -4.77, "RPBE": -3.46, "rev-vdW-DF2": -4.26, "HSE06": -4.26}, {"member": "2.0 per nm², or 1/3 for each (1×1) cell of the unreconstructed face", "note": "Back bonds broken in the cell, besides those of the atoms that were exchanged: 0. Added atoms that lie beneath a neighbour: 0. Atoms other than H, N, O, S and halogens that lie over 1.2 Å from the starting places that they best match: 2 Ga (up to 1.3 Å). New bonds among the surface's own atoms: 2 Ga–N.", "r²SCAN+rVV10": -4.56, "RPBE": -3.17, "rev-vdW-DF2": -4.12, "HSE06": -3.95}, {"member": "3.0 per nm², or 1/2 for each (1×1) cell of the unreconstructed face", "note": "Back bonds broken in the cell, besides those of the atoms that were exchanged: 2. Added atoms that lie beneath a neighbour: 0. Atoms other than H, N, O, S and halogens that lie over 1.2 Å from the starting places that they best match: 2 Ga (up to 4.9 Å; 2 lifted by over 1.5 Å, and at most 2.2). New bonds among the surface's own atoms: 2 Ga–N.", "r²SCAN+rVV10": -4.0, "RPBE": -2.71, "rev-vdW-DF2": -3.63, "HSE06": -3.42}, {"member": "4.1 per nm², or 2/3 for each (1×1) cell of the unreconstructed face", "note": "Back bonds broken in the cell, besides those of the atoms that were exchanged: 2. Added atoms that lie beneath a neighbour: 3. Atoms other than H, N, O, S and halogens that lie over 1.2 Å from the starting places that they best match: 2 Ga (up to 6.7 Å; 2 lifted by over 1.5 Å, and at most 5.8). New bonds among the surface's own atoms: 2 Ga–N.", "r²SCAN+rVV10": -3.62, "RPBE": -2.56, "rev-vdW-DF2": -3.31, "HSE06": -3.14}], "agreement": {"margin": 0.03, "all methods": {"on_each_member's_sign": {"agree": 4, "disagree": 0}, "on_each_pair's_order": {"agree": 6, "disagree": 0}}, "RPBE against r²SCAN+rVV10": {"on_each_member's_sign": {"agree": 4, "disagree": 0}, "on_each_pair's_order": {"agree": 6, "disagree": 0}, "mean_difference": 1.26, "mean_absolute_difference_as_percent_of_the_mean_size": 29.8, "mean_absolute_difference_in_changes_between_members_as_percent_of_their_mean_size": 25.2}, "rev-vdW-DF2 against r²SCAN+rVV10": {"on_each_member's_sign": {"agree": 4, "disagree": 0}, "on_each_pair's_order": {"agree": 6, "disagree": 0}, "mean_difference": 0.407, "mean_absolute_difference_as_percent_of_the_mean_size": 9.6, "mean_absolute_difference_in_changes_between_members_as_percent_of_their_mean_size": 16.7}, "HSE06 against r²SCAN+rVV10": {"on_each_member's_sign": {"agree": 4, "disagree": 0}, "on_each_pair's_order": {"agree": 6, "disagree": 0}, "mean_difference": 0.545, "mean_absolute_difference_as_percent_of_the_mean_size": 12.9, "mean_absolute_difference_in_changes_between_members_as_percent_of_their_mean_size": 11.5}}}, {"quantity": "the rise of the vacuum level over the slab's inside, in eV", "methods_and_checks": ["r²SCAN+rVV10, on the lowest structures that a search on learned potentials and DFT's relaxations found. A mean or a change counts from the starting surface. RPBE, rev-vdW-DF2 and HSE06 are single points on the r²SCAN+rVV10 structures and lattice, and of those only rev-vdW-DF2 has dispersion. The cell keeps the untreated lattice, so a modified layer can be strained. Energies have no zero-point, thermal or spin–orbit terms, and none is a barrier. These values haven't been checked against measurements. A rebuilt layer's shift of levels depends on the structure that its search ended in, which all the methods share. In 76 such layers a second search moved it by a mean 22% (0.24 eV) in r²SCAN+rVV10, and by up to 2 eV, with a change of sign. It moved 78 plain overlayers' shifts by a mean 4%, and seven of those by 0.05 to 0.5 eV."], "members": [{"member": "1.0 per nm², or 1/6 for each (1×1) cell of the unreconstructed face", "r²SCAN+rVV10": 1.08, "RPBE": 1.08, "rev-vdW-DF2": 0.98, "HSE06": 1.18}, {"member": "2.0 per nm², or 1/3 for each (1×1) cell of the unreconstructed face", "r²SCAN+rVV10": 1.21, "RPBE": 1.22, "rev-vdW-DF2": 1.07, "HSE06": 1.37}, {"member": "3.0 per nm², or 1/2 for each (1×1) cell of the unreconstructed face", "r²SCAN+rVV10": 1.07, "RPBE": 1.08, "rev-vdW-DF2": 0.93, "HSE06": 1.23}, {"member": "4.1 per nm², or 2/3 for each (1×1) cell of the unreconstructed face", "r²SCAN+rVV10": 0.94, "RPBE": 0.98, "rev-vdW-DF2": 0.81, "HSE06": 1.09}], "agreement": {"margin": 0.03, "all methods": {"on_each_member's_sign": {"agree": 4, "disagree": 0}, "on_each_pair's_order": {"agree": 5, "disagree": 1}}, "RPBE against r²SCAN+rVV10": {"on_each_member's_sign": {"agree": 4, "disagree": 0}, "on_each_pair's_order": {"agree": 5, "disagree": 0, "too_close_to_tell": 1}, "mean_difference": 0.015, "mean_absolute_difference_as_percent_of_the_mean_size": 1.4, "mean_absolute_difference_in_changes_between_members_as_percent_of_their_mean_size": 14.6}, "rev-vdW-DF2 against r²SCAN+rVV10": {"on_each_member's_sign": {"agree": 4, "disagree": 0}, "on_each_pair's_order": {"agree": 5, "disagree": 0, "too_close_to_tell": 1}, "mean_difference": -0.127, "mean_absolute_difference_as_percent_of_the_mean_size": 11.9, "mean_absolute_difference_in_changes_between_members_as_percent_of_their_mean_size": 15.9}, "HSE06 against r²SCAN+rVV10": {"on_each_member's_sign": {"agree": 4, "disagree": 0}, "on_each_pair's_order": {"agree": 5, "disagree": 0, "too_close_to_tell": 1}, "mean_difference": 0.143, "mean_absolute_difference_as_percent_of_the_mean_size": 13.3, "mean_absolute_difference_in_changes_between_members_as_percent_of_their_mean_size": 23.2}}}, {"quantity": "the energy to take off GaBr₃(g), in eV", "methods_and_checks": ["r²SCAN+rVV10. Each value is one local removal from the lowest structure that a search found, with ligands from within 5 Å. What stays behind was only relaxed, so a value is an upper bound, and can jump by several eV between members with the atom that was within reach and how well its hole heals. All the methods share those structures, so their agreement doesn't make such a jump a trend in etching. None has been checked against a measurement. RPBE, rev-vdW-DF2 and HSE06 are single points on the r²SCAN+rVV10 structures and lattice, and of those only rev-vdW-DF2 has dispersion. The cell keeps the untreated lattice, so a modified layer can be strained. Energies have no zero-point, thermal or spin–orbit terms, and none is a barrier."], "members": [{"member": "1.0 per nm², or 1/6 for each (1×1) cell of the unreconstructed face", "note": "Bonds cut: 3 Ga–N and 3 Ga–Br. It had 1 of its 3 ligands, and took 2 from other atoms.", "r²SCAN+rVV10": 5.49, "RPBE": 3.07, "rev-vdW-DF2": 4.73, "HSE06": 4.54}, {"member": "2.0 per nm², or 1/3 for each (1×1) cell of the unreconstructed face", "note": "Bonds cut: 2 Ga–N and 3 Ga–Br. It had 2 of its 3 ligands, and took 1 from other atoms.", "r²SCAN+rVV10": 4.81, "RPBE": 1.71, "rev-vdW-DF2": 4.09, "HSE06": 3.41}, {"member": "3.0 per nm², or 1/2 for each (1×1) cell of the unreconstructed face", "note": "Bonds cut: 1 Ga–N and 2 Ga–Br. It had 3 of its 3 ligands already.", "r²SCAN+rVV10": 2.85, "RPBE": 0.87, "rev-vdW-DF2": 2.45, "HSE06": 1.83}, {"member": "4.1 per nm², or 2/3 for each (1×1) cell of the unreconstructed face", "note": "Bonds cut: 2 Ga–Br. It had 3 of its 3 ligands already.", "r²SCAN+rVV10": 0.84, "RPBE": -0.16, "rev-vdW-DF2": 0.67, "HSE06": 0.29}], "agreement": {"margin": 0.03, "all methods": {"on_each_member's_sign": {"agree": 3, "disagree": 1}, "on_each_pair's_order": {"agree": 6, "disagree": 0}}, "RPBE against r²SCAN+rVV10": {"on_each_member's_sign": {"agree": 3, "disagree": 1}, "on_each_pair's_order": {"agree": 6, "disagree": 0}, "mean_difference": -2.12, "mean_absolute_difference_as_percent_of_the_mean_size": 60.8, "mean_absolute_difference_in_changes_between_members_as_percent_of_their_mean_size": 42.4}, "rev-vdW-DF2 against r²SCAN+rVV10": {"on_each_member's_sign": {"agree": 4, "disagree": 0}, "on_each_pair's_order": {"agree": 6, "disagree": 0}, "mean_difference": -0.512, "mean_absolute_difference_as_percent_of_the_mean_size": 14.7, "mean_absolute_difference_in_changes_between_members_as_percent_of_their_mean_size": 13.1}, "HSE06 against r²SCAN+rVV10": {"on_each_member's_sign": {"agree": 4, "disagree": 0}, "on_each_pair's_order": {"agree": 6, "disagree": 0}, "mean_difference": -0.98, "mean_absolute_difference_as_percent_of_the_mean_size": 28.0, "mean_absolute_difference_in_changes_between_members_as_percent_of_their_mean_size": 16.5}}}]}